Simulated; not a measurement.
{"formula": "La3MnSi2", "space_group": "Pnma", "property": "orbital make-up of the electronic states", "method": {"name": "r²SCAN, with Löwdin's projections of the states", "program": "our DFT code", "known_error": "In our tests on 61 crystals, our DFT code and VASP agreed within 0.05 eV on a centre and 1 point on a share nine times in ten, but another choice of orbitals often changes a share by 10 to 60% of itself, and typically moves a centre by 0.1 eV, or by 0.3 for an early metal's d and 0.7 for a metal's p."}, "notes": ["Our DFT code projects the states on free atoms' orbitals, made orthogonal by Löwdin's method, and our own script averages over energy, so counts and shares are approximate.", "A shell's centre is the mean energy of the middle 80% of its filled states, over all its element's atoms, and its marks are the means around their 10% and 90% points. Its count includes its share of the bonds, so a formally empty shell has one too.", "Energies are from the Fermi level, and states are counted down to −12 eV, or −17 for La 5d and Si 3p. A shell may have gaps between its marks, so its centre is a mean and needn't be a level. Weight in a distant band can pull a mark far out, and the centre too.", "Densities of states are of both spins, and are converged to about 5%, except beside narrow peaks and in dips. Those at the Fermi level are averaged over about 0.1 eV, so beside a steep edge they take in its tail.", "The rest of the states lies in shells that aren't named, such as most elements' outer s, or in no orbital, as between the atoms. Most metals' empty p shells aren't projected on, so their neighbours' counts and shares take in part of that weight.", "The d shell of La is wide enough to take in part of the neighbours' states, so its weight in the filled states and at the Fermi level can be too high.", "The f shell of La is empty in the free atom, so its count is mixed in from other states, and its weight in the filled states and at the Fermi level depends much on the projection.", "The remaining notes are on the crystal's structure and ground state.", "r²SCAN can give a metal moments that are too large, or that the real one lacks, and can choose the wrong order."], "structure": {"cell": {"a": 12.168, "b": 4.398, "c": 12.166}, "sites": [["La", "4c", 0.059, 0.25, 0.1161], ["La", "4c", 0.2, 0.25, 0.7993], ["La", "4c", 0.3812, 0.25, 0.0581], ["Mn", "4c", 0.132, 0.25, 0.3636], ["Si", "4c", 0.3023, 0.25, 0.4851], ["Si", "4c", 0.4627, 0.25, 0.8148]], "relaxed_in": "r²SCAN", "starting_structure": "a guess, made by putting other elements into a known structure and scaling its cell"}, "values": {"filled_shells": {"La 5d": {"electrons_per_atom": 2.2, "centre_eV": -1.75, "lower_mark_eV": -5.5, "upper_mark_eV": -0.4}, "La 4f": {"electrons_per_atom": 0.1, "centre_eV": -1.36, "lower_mark_eV": -4.0, "upper_mark_eV": -0.3}, "Mn 3d": {"electrons_per_atom": 5.5, "centre_eV": -3.13, "lower_mark_eV": -3.9, "upper_mark_eV": -1.2}, "Si 3p": {"electrons_per_atom": 3.1, "centre_eV": -1.87, "lower_mark_eV": -3.5, "upper_mark_eV": -0.8}}, "states_at_the_fermi_level_per_eV_per_atom": 0.49, "mean_states_per_eV_per_atom_in_ranges_from_the_fermi_level": {"−1.5 to 0 eV": 0.78, "−0.3 to 0 eV": 0.46, "0 to 0.3 eV": 0.69, "0 to 1.5 eV": 1.02}, "shares_at_the_fermi_level_percent": {"La 5d": 61, "Mn 3d": 19, "Si 3p": 6, "La 4f": 5, "the rest": 9}, "states_at_the_fermi_level_per_eV_per_atom_of_its_element": {"La 5d": 0.59, "La 4f": 0.054, "Mn 3d": 0.55, "Si 3p": 0.095}}, "ground_state": {"method": "r²SCAN", "program": "our DFT code", "energy_above_hull_meV_per_atom": 9, "magnetic_order": "ferromagnetic"}, "notes_on_the_results": {"notes": ["Within 1.5 eV of the Fermi level the density of states, per eV and atom and averaged over about 0.1 eV, is highest (1.33) at the upper end of that range. Within 1.5 eV of the Fermi level it is lowest (0.39) at −0.10 eV."]}, "run_times": {"this_property": ["Our DFT code, r²SCAN single point with density of states (24 atoms, 72 k-points, 540-point k-mesh for the density of states, spin-polarised): 13 min on 16 vCPUs (Intel Xeon)."]}}